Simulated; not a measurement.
{"material": "C2/m TaSb₂(001) on R-3m B(10-11)", "family": "metals on semiconductors and insulators", "design": {"substrate": "B", "film": "TaSb2", "fit": 1}, "method": "One abrupt interface between two stoichiometric slabs in vacuum, at 0 K, with the film strained to the substrate. Indices are on the axes of each space group's standard setting. Each crystal was relaxed beforehand in r²SCAN+rVV10 in VASP. The learned potential PET-MAD ranked its faces and endings, and with D3 chose the arrangement, and but for magnetic metals and some other magnets set the film's thinning and inner displacements and each slab's far face, which DFT holds as they are. r²SCAN+rVV10 in our DFT code (PAW, 480 eV, dipole correction) relaxed up to 6 Å on each side of the interface, and the same atoms of each slab alone, for up to three pairs of endings. The values are those of the pair with the highest work of separation less the cost of its two cuts, which is the potential's less what the bare slabs gain in DFT. That pair's bare substrate is then looked up in a table, made once beforehand, of the slabs that this library's calculations relaxed for the same cut of that face. The lowest in the same cell and on the same k-mesh is taken, unless one on another mesh, or in a smaller cell that tiles this one, is clearly lower. Any with more paired anions is passed over. The table's slab is run as it stands, in this cell and on this k-mesh, and here it's 0.31 J/m² lower than the search's own. So the work of separation, the substrate's bare levels and the dipole are that slab's. The bare film is the search's own, and may not be its lowest. The field that carries the joined cell's band edges to the interface is still fitted with the search's own slab. Band edges are those of the unstrained bulk crystals in HSE06, plus any spin–orbit shift, lined up by the atoms' potentials in each slab's middle, and followed to the interface along any field there.", "check_against_measurements": {"summary": "The barriers were compared with published measurements on 249 pairs, whatever face was measured and with a pair's two barriers related by its measured gap, and were 0.45 eV off for electrons and 0.53 for holes (root mean square), with the largest misses on wide gaps. Their differences between two substrates under one metal beat predicting none, though for electrons only narrowly without the gaps of over 5 eV, but those between two metals on one substrate didn't: they were 0.44 eV off against 0.38, though 70% of those measured at 0.2 eV or more had the right sign. The works were compared with those of 62 pairs, mostly from liquid drops on ceramics or glass and then raised by 28% (the median by which the solid metals' calculated surface energies exceed their liquids' measured surface tensions), and were 0.76 J/m² too high on average, most of all on nitrides, SiC and diamond, and their differences were worse than predicting none (1.04 against 0.54 J/m²). The dipole is unchecked. Where two metals' barriers were calculated to differ by 0.65 eV or more, the measured difference was typically a third of that, so a ranking of metals is the calculation's, and may not hold in real contacts. The 25 electron barriers that were calculated at 0.6 eV or less, with 1.5 eV or more for holes, were 0.5 eV too low on average. About a fifth of the library was added after this comparison: most of its magnets, ordered alloys and semimetals, every crystal of over 24 atoms, and those with Pr, Nd or a noble gas. Eleven electron barriers with those metals, seven of them Cr's, were then 0.77 eV off, or 0.43 without Cr on BN, which was 2.2 eV too low. Three more were stopped unfinished.", "properties": {"electron barrier": {"bar": "missed, with an error in a change of substrate of 0.63 eV, against a bar of 0.40 and 1.31 for predicting no change", "least_change_taken_as_resolved": "0.65 eV"}, "hole barrier": {"bar": "missed, with an error in a change of substrate of 0.80 eV, against a bar of 0.40 and 1.71 for predicting no change", "least_change_taken_as_resolved": "0.8 eV"}}, "failed": {"a barrier's change between two metals on one substrate": "an error of 0.44 eV, against a bar of 0.40 and 0.38 for predicting no change", "work of separation": "an error in a change of 1.04 J/m², against a bar of 0.45 and 0.54 for predicting no change"}}, "known_limit": "Against measurements of liquid metals on crystals with a gap, this method's works of separation did worse than predicting no change. They are those of ideal, clean faces, and can be many times the measured ones, above all on diamond, SiC and nitrides. Our DFT code often warns that a k-mesh, which is shifted off Γ, lacks the crystal's symmetry. For 107 bulk crystals with that warning, the HSE06 gaps were within 0.1 eV of VASP's. Its effect on the slabs is untested.", "warnings": ["Nothing tests how far the two crystals would react in time, or whether this interface could be grown. Other faces, endings or oxygen contents can give very different values."], "caution": "Some of these results are doubtful; see the notes after them.", "substrate": {"formula": "B", "space_group": "R-3m", "lattice_lengths_A": [4.896, 4.896, 12.508], "face": "(10-11)", "cells_in_the_ending": 1, "outer_planes_before_relaxing": "B₂, B₂ at 0.6 Å, B₄ at 1.5 Å, B₂ at 2.4 Å", "hse06_gap_eV": 2.05, "r2scan_rvv10_gap_without_spin_orbit_coupling_eV": 1.59, "spin_orbit_coupling_included": false, "bare_ionisation_energy_eV": 5.66, "bare_electron_affinity_eV": 3.61}, "film": {"formula": "TaSb2", "space_group": "C2/m", "lattice_lengths_A": [10.245, 3.672, 8.328], "face": "(001)", "cells_in_the_ending": 1, "outer_planes_before_relaxing": "Ta, Sb at 0.6 Å, Sb at 2.2 Å, Ta at 2.7 Å", "on_the_relaxed_bare_face": "each element's outermost atom lies at a depth of 0.0 Å for Sb and 0.2 Å for Ta", "note": "The lattice lengths are the unstrained crystal's, and the bare levels the strained film's.", "bare_work_function_eV": 3.79}, "fit": "5 cells of TaSb₂(001) on 4 of B(10-11), with [100] along [1-210], in 86.2 Å² and 252 atoms; the film is strained by −4.1% and −4.4% in the plane and +3.1% along its normal", "values": {"electron_barrier_eV": 1.43, "hole_barrier_eV": 0.63, "work_of_separation_J_per_m2": 3.25, "shortest_distance_across_A": 2.14, "interface_dipole_eV": -1.24}, "standard_errors": {}, "definitions": {"electron_barrier_eV": "The substrate's conduction edge less the Fermi level.", "hole_barrier_eV": "The Fermi level less the substrate's valence edge.", "work_of_separation_J_per_m2": "The energy to part the interface into two relaxed slabs, with the film still strained.", "shortest_distance_across_A": "The shortest distance between an atom of the substrate and one of the film.", "interface_dipole_eV": "How far joining raises the film's levels against the substrate's, from where a common vacuum level puts them."}, "search": ["the learned potential PET-MAD, with D3's dispersion, relaxed 48 placings of 3 pairs of endings, and has a work of separation of 3.59 J/m² for this one, against its own bare slabs", "B ends, before relaxing and in one cell of its face, in B₂, B₂ at 0.6 Å, B₄ at 1.5 Å, B₂ at 2.4 Å", "TaSb₂ ends, before relaxing and in one cell of its face, in Ta, Sb at 0.6 Å, Sb at 2.2 Å, Ta at 2.7 Å"], "other_endings": ["with TaSb₂ ending in Sb, Ta at 2.0 Å, Sb at 2.5 Å, the search's own cells rank 1.09 J/m² behind in the same DFT, and that pair was taken no further"], "bonding": "shortest distance across 2.14 Å (Ta–B, the film's atom first); contacts within 1.17 times their covalent radii and 0.7 Å of both atoms' shortest: Ta–B 17.4 per nm² at 2.14–2.82 Å, Sb–B 2.3 per nm² at 2.39–2.41 Å", "structure": {"cell_A": [[9.792, 0.0, 0.0], [-4.896, 8.805, 0.0], [0.0, 0.0, 43.2]], "symbols": "B B B B B B B B B B B B B B B B B B B B B B B B B B B B B B B B B B B B B B B B B B B B B B B B B B B B B B B B B B B B B B B B B B B B B B B B B B B B B B B B B B B B B B B B B B B B B B B B B B B B B B B B B B B B B B B B B B B B B B B B B B B B B B B B B B B B B B B B B B B B B B B B B B B B B B B B B B B B B B B B B B B B B B B B B B B B B B B B B B B B B B B B B B B B B B B B Sb Sb Ta Sb Sb Ta Sb Sb Ta Sb Sb Ta Sb Sb Ta Sb Sb Ta Sb Sb Ta Sb Sb Ta Sb Sb Ta Sb Sb Ta Sb Sb Ta Sb Sb Ta Sb Sb Ta Sb Sb Ta Sb Sb Ta Sb Sb Ta Sb Sb Ta Sb Sb Ta Sb Sb Ta Sb Sb Ta", "substrate_atoms": 192, "positions_from_the_learned_potential_A": [[2.45, 1.08, 6.89], [2.45, 2.67, 6.94], [0.9, 1.88, 7.33], [-0.9, 1.88, 7.33], [1.56, 0.41, 8.18], [3.34, 0.41, 8.19], [-1.57, 3.31, 8.25], [1.57, 3.31, 8.25], [-1.0, 1.84, 9.12], [1.01, 1.84, 9.12], [2.45, 0.91, 9.6], [2.45, 2.69, 9.69], [0.0, 2.36, 10.72], [0.0, 4.17, 10.82], [-1.44, 3.22, 11.3], [1.44, 3.22, 11.3], [-0.87, 1.75, 12.15], [0.87, 1.75, 12.15], [3.32, 0.25, 12.23], [1.58, 0.25, 12.23], [1.44, 3.18, 13.07], [-1.44, 3.18, 13.07], [0.0, 2.24, 13.58], [-0.0, 4.02, 13.67], [2.45, 3.74, 14.72], [-0.0, 1.12, 14.81], [3.45, 0.18, 15.32], [1.44, 0.18, 15.32], [1.58, 3.11, 16.16], [-1.58, 3.11, 16.16], [0.87, 1.61, 16.24], [-0.87, 1.61, 16.24], [1.44, 0.14, 17.09], [3.45, 0.14, 17.09], [2.45, 3.6, 17.58], [-0.0, 0.99, 17.67], [2.44, 0.68, 18.72], [2.44, 2.46, 18.8], [1.0, 1.53, 19.31], [3.88, 1.53, 19.3], [1.59, 0.05, 20.16], [3.31, 0.05, 20.17], [-1.57, 2.96, 20.21], [1.57, 2.97, 20.22], [3.94, 1.49, 21.08], [0.93, 1.48, 21.12], [2.42, 0.59, 21.59], [2.43, 2.38, 21.64], [0.0, 5.48, 6.89], [0.0, 7.08, 6.94], [-1.55, 6.28, 7.33], [-3.35, 6.28, 7.33], [-0.89, 4.81, 8.18], [0.89, 4.81, 8.19], [-4.02, 7.72, 8.25], [-0.87, 7.72, 8.25], [-3.45, 6.24, 9.12], [-1.44, 6.24, 9.12], [-0.0, 5.31, 9.6], [-0.0, 7.1, 9.69], [-2.45, 6.77, 10.72], [-2.45, 8.57, 10.82], [-3.89, 7.62, 11.3], [-1.0, 7.62, 11.3], [-3.32, 6.16, 12.15], [-1.58, 6.16, 12.15], [0.87, 4.65, 12.23], [-0.87, 4.65, 12.23], [-1.0, 7.58, 13.07], [-3.89, 7.58, 13.07], [-2.45, 6.64, 13.58], [-2.45, 8.43, 13.67], [-0.0, 8.14, 14.72], [-2.45, 5.53, 14.81], [1.0, 4.58, 15.32], [-1.0, 4.58, 15.32], [-0.87, 7.52, 16.16], [-4.03, 7.52, 16.16], [-1.58, 6.01, 16.24], [-3.32, 6.01, 16.24], [-1.0, 4.54, 17.09], [1.0, 4.54, 17.09], [-0.0, 8.0, 17.56], [-2.44, 5.39, 17.67], [0.01, 5.06, 18.71], [-0.02, 6.86, 18.76], [-1.44, 5.91, 19.24], [1.43, 5.95, 19.27], [-0.86, 4.46, 20.18], [0.87, 4.48, 20.17], [-4.01, 7.35, 20.23], [-0.91, 7.34, 20.17], [1.54, 5.94, 21.02], [-1.53, 5.86, 20.99], [0.06, 5.04, 21.65], [-0.06, 6.78, 21.53], [7.34, 1.08, 6.89], [7.35, 2.67, 6.94], [5.79, 1.88, 7.33], [4.0, 1.88, 7.33], [6.45, 0.41, 8.18], [8.23, 0.41, 8.19], [3.32, 3.31, 8.25], [6.47, 3.31, 8.25], [3.89, 1.84, 9.12], [5.9, 1.84, 9.12], [7.34, 0.91, 9.6], [7.34, 2.69, 9.69], [4.9, 2.36, 10.72], [4.9, 4.17, 10.82], [3.45, 3.22, 11.3], [6.34, 3.22, 11.3], [4.03, 1.75, 12.15], [5.77, 1.75, 12.15], [8.22, 0.25, 12.23], [6.47, 0.25, 12.23], [6.34, 3.18, 13.07], [3.45, 3.18, 13.07], [4.9, 2.24, 13.58], [4.9, 4.02, 13.67], [7.34, 3.74, 14.72], [4.9, 1.12, 14.81], [8.35, 0.18, 15.32], [6.34, 0.18, 15.32], [6.47, 3.11, 16.16], [3.32, 3.11, 16.16], [5.77, 1.61, 16.24], [4.03, 1.61, 16.24], [6.34, 0.14, 17.09], [8.35, 0.14, 17.09], [7.35, 3.6, 17.56], [4.89, 0.99, 17.67], [7.35, 0.66, 18.7], [7.35, 2.46, 18.78], [5.91, 1.53, 19.27], [8.78, 1.53, 19.27], [6.49, 0.05, 20.14], [8.21, 0.06, 20.17], [3.33, 2.96, 20.23], [6.47, 2.97, 20.16], [8.84, 1.5, 21.02], [5.85, 1.5, 21.01], [7.34, 0.65, 21.56], [7.34, 2.36, 21.59], [4.9, 5.48, 6.89], [4.9, 7.08, 6.94], [3.34, 6.28, 7.33], [1.55, 6.28, 7.33], [4.01, 4.81, 8.18], [5.78, 4.81, 8.19], [0.88, 7.72, 8.25], [4.02, 7.72, 8.25], [1.44, 6.24, 9.12], [3.46, 6.24, 9.12], [4.9, 5.31, 9.6], [4.9, 7.1, 9.69], [2.45, 6.77, 10.72], [2.45, 8.57, 10.82], [1.0, 7.62, 11.3], [3.89, 7.62, 11.3], [1.58, 6.16, 12.15], [3.32, 6.16, 12.15], [5.77, 4.65, 12.23], [4.03, 4.65, 12.23], [3.89, 7.58, 13.07], [1.0, 7.58, 13.07], [2.45, 6.64, 13.58], [2.45, 8.43, 13.67], [4.9, 8.14, 14.72], [2.45, 5.53, 14.81], [5.9, 4.58, 15.32], [3.89, 4.58, 15.32], [4.03, 7.52, 16.16], [0.87, 7.52, 16.16], [3.32, 6.01, 16.24], [1.58, 6.01, 16.24], [3.89, 4.54, 17.09], [5.9, 4.54, 17.09], [4.9, 8.01, 17.57], [2.45, 5.4, 17.66], [4.88, 5.09, 18.69], [4.9, 6.89, 18.8], [3.45, 5.96, 19.25], [6.32, 5.92, 19.27], [4.0, 4.48, 20.13], [5.73, 4.45, 20.1], [0.85, 7.38, 20.16], [4.02, 7.36, 20.24], [6.43, 5.85, 21.02], [3.37, 5.93, 21.01], [4.87, 5.01, 21.49], [4.97, 6.74, 21.69], [2.26, 8.53, 36.31], [4.38, 6.77, 35.5], [3.39, 8.52, 33.52], [-3.63, 8.53, 32.95], [4.05, 6.75, 31.29], [1.93, 8.54, 30.69], [-3.82, 8.55, 28.68], [3.35, 8.52, 28.13], [2.44, 6.77, 26.13], [5.22, 6.84, 25.59], [3.09, 8.44, 23.68], [-3.9, 8.42, 23.13], [-2.64, 6.77, 36.31], [-0.51, 5.0, 35.5], [-1.51, 6.76, 33.52], [1.27, 6.77, 32.95], [-0.84, 4.99, 31.29], [-2.96, 6.78, 30.69], [1.08, 6.79, 28.68], [-1.55, 6.76, 28.13], [-2.45, 5.0, 26.13], [0.33, 4.94, 25.6], [-1.74, 6.83, 24.0], [0.98, 6.55, 23.38], [2.26, 5.0, 36.31], [4.38, 3.24, 35.5], [3.39, 5.0, 33.52], [6.16, 5.01, 32.95], [4.05, 3.23, 31.29], [1.93, 5.02, 30.69], [5.97, 5.03, 28.68], [3.35, 4.99, 28.13], [2.44, 3.22, 26.15], [5.23, 3.25, 25.53], [3.16, 4.94, 24.01], [5.87, 5.21, 23.38], [7.15, 3.24, 36.31], [-0.51, 1.48, 35.5], [-1.51, 3.24, 33.52], [1.27, 3.25, 32.95], [8.95, 1.47, 31.29], [6.83, 3.26, 30.69], [1.08, 3.26, 28.68], [-1.55, 3.23, 28.13], [7.37, 1.48, 26.01], [0.32, 1.48, 25.36], [-1.8, 3.33, 23.7], [0.99, 3.36, 23.15], [2.26, 1.48, 36.31], [-0.51, 8.53, 35.5], [3.39, 1.48, 33.52], [6.16, 1.49, 32.95], [-0.84, 8.51, 31.29], [1.93, 1.5, 30.69], [5.97, 1.5, 28.68], [3.35, 1.47, 28.13], [-2.45, 8.55, 26.15], [0.34, 8.52, 25.53], [3.16, 1.48, 23.9], [5.9, 1.48, 23.3]], "relaxed_positions_A": [[2.45, 1.08, 6.89], [2.45, 2.67, 6.94], [0.9, 1.88, 7.33], [-0.9, 1.88, 7.33], [1.56, 0.41, 8.18], [3.34, 0.41, 8.19], [-1.57, 3.31, 8.25], [1.57, 3.31, 8.25], [-1.0, 1.84, 9.12], [1.01, 1.84, 9.12], [2.45, 0.91, 9.6], [2.45, 2.69, 9.69], [0.0, 2.36, 10.72], [0.0, 4.17, 10.82], [-1.44, 3.22, 11.3], [1.44, 3.22, 11.3], [-0.87, 1.75, 12.15], [0.87, 1.75, 12.15], [3.32, 0.25, 12.23], [1.58, 0.25, 12.23], [1.44, 3.18, 13.07], [-1.44, 3.18, 13.07], [0.0, 2.24, 13.58], [0.0, 4.02, 13.67], [2.45, 3.74, 14.72], [0.0, 1.12, 14.81], [3.45, 0.18, 15.32], [1.44, 0.18, 15.32], [1.58, 3.11, 16.16], [-1.58, 3.11, 16.16], [0.87, 1.61, 16.24], [-0.87, 1.61, 16.24], [1.44, 0.14, 17.09], [3.45, 0.14, 17.09], [2.44, 3.6, 17.59], [-0.0, 0.98, 17.68], [2.44, 0.71, 18.74], [2.44, 2.49, 18.83], [0.99, 1.54, 19.35], [3.87, 1.54, 19.35], [1.58, 0.07, 20.19], [3.3, 0.08, 20.19], [-1.57, 2.99, 20.25], [1.57, 2.99, 20.27], [3.92, 1.51, 21.12], [0.93, 1.5, 21.15], [2.43, 0.6, 21.64], [2.44, 2.4, 21.68], [0.0, 5.48, 6.89], [0.0, 7.08, 6.94], [-1.55, 6.28, 7.33], [-3.35, 6.28, 7.33], [-0.89, 4.81, 8.18], [0.89, 4.81, 8.19], [-4.02, 7.72, 8.25], [-0.87, 7.72, 8.25], [-3.45, 6.24, 9.12], [-1.44, 6.24, 9.12], [-0.0, 5.31, 9.6], [-0.0, 7.1, 9.69], [-2.45, 6.77, 10.72], [-2.45, 8.57, 10.82], [-3.89, 7.62, 11.3], [-1.0, 7.62, 11.3], [-3.32, 6.16, 12.15], [-1.58, 6.16, 12.15], [0.87, 4.65, 12.23], [-0.87, 4.65, 12.23], [-1.0, 7.58, 13.07], [-3.89, 7.58, 13.07], [-2.45, 6.64, 13.58], [-2.45, 8.43, 13.67], [0.0, 8.14, 14.72], [-2.45, 5.53, 14.81], [1.0, 4.58, 15.32], [-1.0, 4.58, 15.32], [-0.87, 7.52, 16.16], [-4.03, 7.52, 16.16], [-1.58, 6.01, 16.24], [-3.32, 6.01, 16.24], [-1.0, 4.54, 17.09], [1.0, 4.54, 17.09], [-0.0, 8.01, 17.58], [-2.44, 5.38, 17.69], [0.02, 5.09, 18.75], [-0.0, 6.89, 18.8], [-1.42, 5.92, 19.29], [1.45, 5.96, 19.32], [-0.85, 4.5, 20.23], [0.88, 4.5, 20.23], [-4.01, 7.36, 20.26], [-0.9, 7.37, 20.21], [1.54, 5.96, 21.07], [-1.54, 5.9, 21.05], [0.06, 5.05, 21.7], [-0.08, 6.84, 21.61], [7.34, 1.08, 6.89], [7.35, 2.67, 6.94], [5.79, 1.88, 7.33], [4.0, 1.88, 7.33], [6.45, 0.41, 8.18], [8.23, 0.41, 8.19], [3.32, 3.31, 8.25], [6.47, 3.31, 8.25], [3.89, 1.84, 9.12], [5.9, 1.84, 9.12], [7.34, 0.91, 9.6], [7.34, 2.69, 9.69], [4.9, 2.36, 10.72], [4.9, 4.17, 10.82], [3.45, 3.22, 11.3], [6.34, 3.22, 11.3], [4.03, 1.75, 12.15], [5.77, 1.75, 12.15], [8.22, 0.25, 12.23], [6.47, 0.25, 12.23], [6.34, 3.18, 13.07], [3.45, 3.18, 13.07], [4.9, 2.24, 13.58], [4.9, 4.02, 13.67], [7.34, 3.74, 14.72], [4.9, 1.12, 14.81], [8.35, 0.18, 15.32], [6.34, 0.18, 15.32], [6.47, 3.11, 16.16], [3.32, 3.11, 16.16], [5.77, 1.61, 16.24], [4.03, 1.61, 16.24], [6.34, 0.14, 17.09], [8.35, 0.14, 17.09], [7.35, 3.6, 17.58], [4.9, 0.98, 17.69], [7.35, 0.69, 18.74], [7.35, 2.49, 18.82], [5.91, 1.54, 19.31], [8.78, 1.54, 19.32], [6.48, 0.07, 20.18], [8.22, 0.07, 20.2], [3.32, 2.98, 20.26], [6.47, 2.98, 20.23], [8.86, 1.51, 21.07], [5.83, 1.51, 21.05], [7.35, 0.67, 21.6], [7.36, 2.36, 21.64], [4.9, 5.48, 6.89], [4.9, 7.08, 6.94], [3.34, 6.28, 7.33], [1.55, 6.28, 7.33], [4.01, 4.81, 8.18], [5.78, 4.81, 8.19], [0.88, 7.72, 8.25], [4.02, 7.72, 8.25], [1.44, 6.24, 9.12], [3.46, 6.24, 9.12], [4.9, 5.31, 9.6], [4.9, 7.1, 9.69], [2.45, 6.77, 10.72], [2.45, 8.57, 10.82], [1.0, 7.62, 11.3], [3.89, 7.62, 11.3], [1.58, 6.16, 12.15], [3.32, 6.16, 12.15], [5.77, 4.65, 12.23], [4.03, 4.65, 12.23], [3.89, 7.58, 13.07], [1.0, 7.58, 13.07], [2.45, 6.64, 13.58], [2.45, 8.43, 13.67], [4.9, 8.14, 14.72], [2.45, 5.53, 14.81], [5.9, 4.58, 15.32], [3.89, 4.58, 15.32], [4.03, 7.52, 16.16], [0.87, 7.52, 16.16], [3.32, 6.01, 16.24], [1.58, 6.01, 16.24], [3.89, 4.54, 17.09], [5.9, 4.54, 17.09], [4.9, 8.0, 17.59], [2.45, 5.39, 17.68], [4.89, 5.09, 18.72], [4.9, 6.9, 18.83], [3.47, 5.95, 19.3], [6.33, 5.92, 19.31], [4.01, 4.49, 20.17], [5.74, 4.47, 20.16], [0.86, 7.39, 20.21], [4.04, 7.37, 20.27], [6.43, 5.89, 21.06], [3.37, 5.94, 21.06], [4.85, 5.01, 21.57], [4.97, 6.8, 21.73], [2.22, 8.58, 36.39], [4.35, 6.82, 35.58], [3.35, 8.58, 33.6], [-3.66, 8.59, 33.03], [4.02, 6.81, 31.37], [1.9, 8.6, 30.77], [-3.85, 8.61, 28.76], [3.31, 8.58, 28.21], [2.42, 6.8, 26.22], [5.2, 6.89, 25.69], [3.05, 8.47, 23.71], [-3.89, 8.5, 23.29], [-2.67, 6.82, 36.39], [-0.55, 5.06, 35.58], [-1.54, 6.82, 33.6], [1.23, 6.83, 33.03], [-0.88, 5.05, 31.37], [-3.0, 6.84, 30.77], [1.04, 6.84, 28.76], [-1.58, 6.81, 28.21], [-2.48, 5.08, 26.23], [0.3, 4.98, 25.69], [-1.75, 6.88, 24.1], [0.95, 6.56, 23.46], [2.22, 5.06, 36.39], [4.35, 3.3, 35.58], [3.35, 5.06, 33.6], [6.13, 5.07, 33.03], [4.02, 3.29, 31.37], [1.9, 5.08, 30.77], [5.94, 5.08, 28.76], [3.31, 5.05, 28.21], [2.41, 3.28, 26.23], [5.22, 3.35, 25.59], [3.15, 4.98, 24.09], [5.85, 5.3, 23.46], [7.12, 3.3, 36.39], [-0.55, 1.54, 35.58], [-1.54, 3.3, 33.6], [1.23, 3.31, 33.03], [8.91, 1.53, 31.37], [6.8, 3.31, 30.77], [1.04, 3.32, 28.76], [-1.58, 3.29, 28.21], [7.33, 1.54, 26.02], [0.29, 1.54, 25.44], [-1.85, 3.41, 23.7], [1.0, 3.36, 23.27], [2.22, 1.54, 36.39], [-0.55, 8.59, 35.58], [3.35, 1.54, 33.6], [6.13, 1.54, 33.03], [-0.88, 8.57, 31.37], [1.9, 1.55, 30.77], [5.94, 1.56, 28.76], [3.31, 1.53, 28.21], [-2.48, 8.6, 26.23], [0.32, 8.54, 25.58], [3.12, 1.54, 24.06], [5.86, 1.55, 23.43]], "largest_force_eV_per_A": 0.065}, "notes_on_the_results": {"warnings": ["Alone, the slab of B has states deep in its gap, as a face that isn't fully reconstructed does. Its bare levels, the dipole and the work may therefore be far from a real surface's, and so may the line-up where the crystals hardly bond.", "TaSb₂ has few states at its Fermi level, which its faces, strain or doping can therefore move, and it's calculated without spin–orbit coupling.", "Alone, the slab of B has rearranged, moving an atom of B by 1.9 Å. Its bare levels are that slab's, and the work is measured against it.", "The method joins the film to the table's slab again only where under 0.5 J/m² of work is left, so this joined cell is the search's own, and may not be the lowest. A lower one would have a higher work, and could have another line-up and dipole.", "The comparison with measurements had each search's own bare slabs and joined cell, so it doesn't test a work that is found this way."]}, "run_times": ["structure search with the learned potential PET-MAD and D3 (252 atoms): 685 s on 16 vCPUs (AMD EPYC).", "r²SCAN+rVV10 potentials and edges of a bulk crystal in our DFT code (12 atoms): 4 s on 16 vCPUs (AMD EPYC).", "HSE06 band edges of a bulk crystal in our DFT code (12 atoms): 7 s on 16 vCPUs (Intel Xeon).", "r²SCAN+rVV10 relaxation of a slab in our DFT code, 5 runs (60 to 252 atoms): 67 to 952 s each on 16 vCPUs (AMD EPYC, Intel Xeon).", "r²SCAN+rVV10 single point of a slab in our DFT code, 2 runs (252 atoms): 516 to 556 s each on 60 vCPUs (AMD EPYC).", "r²SCAN+rVV10 single point of a slab in our DFT code, 3 runs (60 to 192 atoms): 176 to 328 s each on 16 vCPUs (AMD EPYC, Intel Xeon).", "r²SCAN+rVV10 single point of the table's slab in our DFT code (192 atoms): 595 s on 16 vCPUs (Intel Xeon).", "HSE06 band edges of B, at listed points and over the zone, in our DFT code (12 atoms): 10 s on 16 vCPUs (AMD EPYC)."]}